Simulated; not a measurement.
{"material": "R32 Ga₇Te₁₀(01-12) on P-4m2 InGaAs₂(112) [zincblende (110)]", "family": "junctions of semiconductors and insulators", "design": {"substrate": "InGaAs2", "film": "Ga7Te10", "fit": 1}, "method": "One abrupt interface between two stoichiometric slabs in vacuum, at 0 K, with the film strained to the substrate. Indices are on the axes of each space group's standard setting. Each crystal was relaxed beforehand in r²SCAN+rVV10 in VASP. The learned potential PET-MAD ranked its faces and endings, and with D3 chose the arrangement, and but for magnetic metals and some other magnets set the film's thinning and inner displacements and each slab's far face, which DFT holds as they are. r²SCAN+rVV10 in our DFT code (PAW, 480 eV, dipole correction) relaxed up to 6 Å on each side of the interface, and the same atoms of each slab alone, for up to three pairs of endings. The values are those of the pair with the highest work of separation less the cost of its two cuts, which is the potential's less what the bare slabs gain in DFT. Band edges are those of the unstrained bulk crystals in HSE06, plus any spin–orbit shift from r²SCAN in VASP, lined up by the atoms' potentials in each slab's middle, and followed to the interface along any field there.", "check_against_measurements": {"summary": "The valence offsets were compared with published measurements on 103 pairs, whatever face was measured, and the conduction offsets on 40, many of them derived from measured gaps. They were 0.91 and 0.93 eV off (root mean square). Half of the valence offsets were within 0.38 eV, but 19 missed by over 1 eV, and the worst by 3.9 eV. Sorted afterwards, those with a face that is said to be made neutral by a partly filled plane, or with a warning of a field, did no better than predicting no change, and those with a gap of over 6 eV were about 1.2 eV off. The work and the dipole are unchecked. About a fifth of the library was added after this comparison: most of its magnets, ordered alloys and semimetals, every crystal of over 24 atoms, and those with Pr, Nd or a noble gas.", "properties": {"valence offset": {"bar": "missed, with a mean error in a change of 0.92 eV, against a bar of 0.35 and 1.76 for predicting no change", "least_change_taken_as_resolved": "0.95 eV"}, "conduction offset": {"bar": "missed, with a mean error in a change of 0.70 eV, against a bar of 0.35 and 1.42 for predicting no change", "least_change_taken_as_resolved": "0.95 eV"}}}, "warnings": ["InGaAs₂ is a small ordered cell, which stands for a crystal whose mixed atoms are usually disordered. Its gap and band edges may differ from a random one's by a few tenths of an eV.", "Only those faces of Ga₇Te₁₀ that have small cells were tried, so it may have one of lower energy.", "Nothing tests how far the two crystals would react in time, or whether this interface could be grown. Other faces, endings or oxygen contents can give very different values."], "caution": "Some of these results are doubtful; see the notes after them.", "substrate": {"formula": "InGaAs2", "space_group": "P-4m2", "lattice_lengths_A": [4.129, 4.129, 5.929], "face": "(112)", "cells_in_the_ending": 1, "outer_planes_before_relaxing": "InGaAs₂, InGaAs₂ at 2.2 Å", "on_the_relaxed_bare_face": "each element's outermost atom lies at a depth of 0.0 Å for As, 0.7 Å for In and 0.8 Å for Ga", "hse06_gap_eV": 0.56, "r2scan_rvv10_gap_without_spin_orbit_coupling_eV": 0.33, "spin_orbit_coupling_included": true, "bare_ionisation_energy_eV": 5.05, "bare_electron_affinity_eV": 4.49}, "film": {"formula": "Ga7Te10", "space_group": "R32", "lattice_lengths_A": [14.383, 14.383, 17.891], "face": "(01-12)", "cells_in_the_ending": 1, "outer_planes_before_relaxing": "Te, Ga₂Te at 0.7 Å, GaTe at 1.1 Å, Te₂ at 1.6 Å (the cut goes through a plane of Te₂, and leaves it partly filled, with Te)", "on_the_relaxed_bare_face": "each element's outermost atom lies at a depth of 0.0 Å for Te and 1.3 Å for Ga", "note": "The lattice lengths are the unstrained crystal's, and the bare levels the strained film's.", "hse06_gap_eV": 1.49, "r2scan_rvv10_gap_without_spin_orbit_coupling_eV": 1.15, "spin_orbit_coupling_included": true, "bare_ionisation_energy_eV": 5.54, "bare_electron_affinity_eV": 4.06}, "fit": "1 cell of Ga₇Te₁₀(01-12) on 3 of InGaAs₂(112), with [01-1-1] along [20-1], in 145.8 Å² and 268 atoms; the film is strained by −0.1% and −0.8% in the plane and +0.4% along its normal", "values": {"valence_offset_eV": -0.39, "conduction_offset_eV": 0.53, "work_of_separation_J_per_m2": 0.6, "shortest_distance_across_A": 2.41, "interface_dipole_eV": 0.1, "alignment": "straddling (type I), with the lower conduction edge in InGaAs₂ and the higher valence edge in InGaAs₂"}, "standard_errors": {"valence_offset_eV": 0.08, "conduction_offset_eV": 0.08, "interface_dipole_eV": 0.08}, "definitions": {"valence_offset_eV": "The film's valence edge less the substrate's.", "conduction_offset_eV": "The film's conduction edge less the substrate's.", "work_of_separation_J_per_m2": "The energy to part the interface into two relaxed slabs, with the film still strained.", "shortest_distance_across_A": "The shortest distance between an atom of the substrate and one of the film.", "interface_dipole_eV": "How far joining raises the film's levels against the substrate's, from where a common vacuum level puts them.", "standard_errors": "Rough allowances for tied endings, a field in a slab, charge in r²SCAN's bands or a semimetal's gap on the k-mesh. They aren't statistical, and leave out the method's own error."}, "search": ["the learned potential PET-MAD, with D3's dispersion, relaxed 32 placings, and has a work of separation of 0.54 J/m² for this one", "InGaAs₂ ends, before relaxing and in one cell of its face, in InGaAs₂, InGaAs₂ at 2.2 Å", "Ga₇Te₁₀ ends, before relaxing and in one cell of its face, in Te, Ga₂Te at 0.7 Å, GaTe at 1.1 Å, Te₂ at 1.6 Å (the cut goes through a plane of Te₂, and leaves it partly filled, with Te)", "InGaAs₂'s indices are on its ordered cell's axes, and its (112) is the (110) face of its parent zincblende", "Ga₇Te₁₀ is chiral, and the search may have laid it in either hand"], "other_endings": [], "bonding": "shortest distance across 2.41 Å (Ga–As, the film's atom first); contacts within 1.17 times their covalent radii and 0.7 Å of both atoms' shortest: Ga–As 2.7 per nm² at 2.41–2.55 Å, Te–As 0.7 per nm² at 2.63 Å, Te–Ga 2.1 per nm² at 2.81–2.98 Å, Te–In 1.4 per nm² at 3.01–3.08 Å", "structure": {"cell_A": [[5.839, 8.321, 0.0], [-11.678, 8.321, 0.0], [0.0, 0.0, 64.8]], "symbols": "As In Ga As As In Ga As As In Ga As As In Ga As As In Ga As As In Ga As As In Ga As As In Ga As As In Ga As As In Ga As As In Ga As As In Ga As As In Ga As As In Ga As As In Ga As As In Ga As As In Ga As As In Ga As As In Ga As As In Ga As As In Ga As As In Ga As As In Ga As As In Ga As As In Ga As As In Ga As As In Ga As As In Ga As As In Ga As As In Ga As As In Ga As As In Ga As As In Ga As Te Ga Ga Te Ga Te Te Te Te Ga Te Te Te Ga Te Ga Ga Ga Ga Te Ga Te Te Te Ga Te Te Te Te Ga Te Ga Ga Te Te Ga Ga Te Ga Te Te Te Te Ga Te Te Te Ga Te Ga Ga Ga Ga Te Ga Te Te Te Ga Te Te Te Te Ga Te Ga Ga Te Te Ga Ga Te Ga Te Te Te Te Ga Te Te Te Ga Te Ga Ga Ga Ga Te Ga Te Te Te Ga Te Te Te Te Ga Te Ga Ga Te Te Ga Ga Te Ga Te Te Te Te Ga Te Te Te Ga Te Ga Ga Ga Ga Te Ga Te Te Te Ga Te Te Te Te Ga Te Ga Ga Te", "substrate_atoms": 132, "positions_from_the_learned_potential_A": [[-1.53, 10.0, 6.71], [-6.25, 12.24, 7.45], [-6.26, 8.0, 7.52], [-7.6, 6.08, 6.87], [-10.21, 7.96, 9.05], [-2.9, 10.12, 8.98], [-2.91, 14.29, 9.06], [-4.36, 12.29, 9.22], [-7.31, 5.92, 11.1], [-5.86, 16.42, 11.22], [-5.86, 12.22, 11.22], [-1.51, 10.24, 11.24], [-4.38, 12.17, 13.19], [-2.92, 14.34, 13.27], [-2.92, 10.18, 13.27], [-10.22, 8.18, 13.36], [-1.46, 10.13, 15.27], [-0.0, 12.29, 15.35], [-5.84, 16.45, 15.35], [-7.3, 6.13, 15.44], [-10.22, 8.08, 17.35], [-2.92, 10.24, 17.43], [-2.92, 14.4, 17.43], [-4.38, 12.41, 17.52], [-7.3, 6.03, 19.43], [-5.84, 16.52, 19.52], [-0.0, 12.35, 19.52], [-1.46, 10.36, 19.6], [-4.38, 12.3, 21.51], [-2.92, 14.47, 21.6], [-2.92, 10.31, 21.6], [-10.22, 8.31, 21.68], [-1.47, 10.21, 23.6], [-5.98, 12.4, 23.54], [0.0, 0.04, 23.63], [-7.2, 6.2, 23.68], [-10.08, 8.2, 25.53], [-3.07, 10.32, 25.62], [-3.07, 14.43, 25.38], [-4.5, 12.48, 25.65], [-7.77, 6.06, 27.52], [-6.11, 8.12, 28.09], [-5.83, 12.69, 27.69], [-1.48, 10.57, 27.7], [-7.37, 10.0, 6.71], [-0.41, 3.92, 7.45], [5.42, 8.0, 7.52], [4.08, 6.08, 6.87], [1.47, 7.96, 9.05], [-8.74, 10.12, 8.98], [2.93, 5.97, 9.06], [1.48, 3.97, 9.22], [-7.31, 14.24, 11.1], [-0.02, 8.09, 11.22], [-0.02, 3.9, 11.22], [-7.34, 10.24, 11.24], [1.46, 3.85, 13.19], [2.92, 6.02, 13.27], [-8.76, 10.18, 13.27], [1.46, 8.18, 13.36], [-7.3, 10.13, 15.27], [-5.84, 12.29, 15.35], [-0.0, 8.13, 15.35], [-7.3, 14.46, 15.44], [1.46, 8.08, 17.35], [-8.76, 10.24, 17.43], [2.92, 6.08, 17.43], [1.46, 4.09, 17.52], [-7.3, 14.35, 19.43], [-0.0, 8.19, 19.52], [-5.84, 12.35, 19.52], [-7.3, 10.36, 19.6], [1.46, 3.98, 21.51], [2.92, 6.15, 21.6], [-8.76, 10.31, 21.6], [1.46, 8.31, 21.68], [-7.35, 10.21, 23.68], [0.02, 4.06, 23.69], [0.02, 8.23, 23.69], [4.44, 6.34, 23.72], [1.52, 8.17, 25.75], [-8.62, 10.37, 26.02], [3.14, 6.24, 25.78], [1.71, 4.29, 25.71], [4.12, 6.08, 28.03], [-5.91, 16.27, 27.45], [0.27, 4.35, 27.62], [-7.11, 10.57, 28.36], [-1.53, 1.68, 6.71], [-0.41, 12.24, 7.45], [-0.42, 8.0, 7.52], [-1.76, 6.08, 6.87], [-4.37, 7.96, 9.05], [2.94, 10.12, 8.98], [-2.91, 5.97, 9.06], [-4.36, 3.97, 9.22], [-1.47, 5.92, 11.1], [-5.86, 8.09, 11.22], [-0.02, 12.22, 11.22], [-1.51, 1.92, 11.24], [-4.38, 3.85, 13.19], [-2.92, 6.02, 13.27], [2.92, 10.18, 13.27], [-4.38, 8.18, 13.36], [-1.46, 1.8, 15.27], [-0.0, 3.97, 15.35], [-5.84, 8.13, 15.35], [-1.46, 6.13, 15.44], [-4.38, 8.08, 17.35], [2.92, 10.24, 17.43], [-2.92, 6.08, 17.43], [-4.38, 4.09, 17.52], [-1.46, 6.03, 19.43], [-5.84, 8.19, 19.52], [-0.0, 4.03, 19.52], [-1.46, 2.04, 19.6], [-4.38, 3.98, 21.51], [-2.92, 6.15, 21.6], [2.92, 10.31, 21.6], [-4.38, 8.31, 21.68], [-1.53, 1.97, 23.64], [0.04, 12.34, 23.69], [-5.84, 8.27, 23.69], [-1.46, 6.25, 23.83], [-4.54, 8.15, 25.87], [2.92, 10.38, 25.88], [-2.95, 6.25, 25.81], [-4.36, 4.24, 25.93], [-1.52, 6.08, 27.94], [-0.19, 8.31, 27.69], [-6.01, 4.37, 27.72], [-0.79, 2.15, 27.35], [-7.46, 9.66, 58.09], [1.52, 4.92, 57.02], [-2.28, 13.0, 57.22], [0.33, 7.24, 57.29], [-2.13, 7.0, 56.43], [-7.64, 13.56, 56.91], [-3.6, 8.97, 56.88], [0.13, 11.22, 56.51], [0.25, 2.82, 56.63], [-9.23, 9.73, 56.36], [-4.63, 15.77, 55.78], [-6.52, 6.78, 55.65], [3.19, 9.27, 55.17], [-1.97, 10.3, 55.29], [-2.57, 5.04, 54.81], [1.19, 7.74, 54.74], [-5.27, 4.7, 54.65], [-8.04, 12.89, 54.44], [-8.64, 6.19, 54.3], [-7.68, 10.32, 54.16], [5.21, 8.16, 54.01], [-3.72, 12.07, 54.48], [1.24, 5.39, 53.5], [-0.8, 8.84, 53.36], [-2.47, 6.83, 52.8], [-4.61, 8.36, 52.76], [-6.57, 14.19, 52.66], [0.19, 1.79, 52.37], [-5.61, 4.06, 52.15], [-8.9, 9.67, 51.91], [-8.65, 7.01, 51.76], [2.74, 6.35, 51.52], [-6.07, 6.5, 51.51], [-1.6, 5.33, 50.9], [2.27, 8.78, 50.89], [-4.14, 9.2, 50.27], [-1.12, 0.86, 50.27], [-5.48, 11.46, 50.04], [-8.06, 10.81, 49.88], [-1.68, 9.55, 49.65], [2.33, 4.79, 49.42], [-5.7, 15.44, 49.13], [-5.38, 7.19, 49.03], [-3.25, 5.61, 48.94], [-4.57, 3.35, 48.45], [-0.69, 2.61, 48.3], [-2.61, 13.48, 47.89], [3.85, 6.27, 47.8], [-8.31, 9.39, 47.63], [-4.63, 11.92, 47.55], [-10.9, 8.93, 47.29], [-2.15, 8.89, 47.22], [2.98, 10.28, 46.95], [-1.72, 6.3, 46.86], [-0.6, 12.41, 46.69], [2.19, 7.84, 46.6], [-4.52, 9.63, 46.22], [-6.5, 13.07, 46.05], [-8.19, 11.08, 45.55], [1.31, 4.25, 45.47], [-0.67, 10.12, 45.37], [-5.59, 6.04, 45.08], [-11.39, 8.31, 44.85], [-3.0, 5.6, 44.61], [-2.75, 2.93, 44.46], [-3.04, 10.59, 44.23], [-0.17, 2.42, 44.22], [-7.38, 9.57, 43.61], [-3.51, 13.03, 43.6], [1.76, 5.12, 42.98], [-6.9, 5.11, 42.97], [0.42, 7.39, 42.75], [-2.16, 6.74, 42.59], [-7.46, 13.8, 42.35], [-3.45, 9.04, 42.12], [0.2, 11.36, 41.84], [0.52, 3.11, 41.73], [-9.03, 9.86, 41.65], [-10.34, 7.6, 41.15], [-6.46, 6.86, 41.0], [3.29, 9.41, 40.6], [-1.93, 10.52, 40.51], [-2.41, 5.32, 40.33], [1.27, 7.85, 40.26], [-5.0, 4.86, 40.0], [-7.93, 13.14, 39.92], [-8.64, 6.2, 39.65], [-7.5, 10.55, 39.57], [5.3, 8.33, 39.4], [-3.59, 12.09, 39.31], [1.38, 5.55, 38.93], [-0.6, 9.0, 38.76], [-2.29, 7.0, 38.26], [-4.47, 8.5, 38.17], [-6.45, 14.36, 38.07], [0.31, 1.96, 37.79], [-5.49, 4.23, 37.56], [-8.78, 9.84, 37.32], [-8.52, 7.18, 37.17], [2.86, 6.52, 36.93], [-5.94, 6.67, 36.92], [-1.48, 5.5, 36.32], [2.39, 8.95, 36.3], [-4.02, 9.37, 35.69], [-1.0, 1.04, 35.68], [-5.36, 11.64, 35.46], [-7.94, 10.99, 35.3], [-1.56, 9.73, 35.06], [2.45, 4.97, 34.83], [-5.58, 15.57, 34.58], [-5.28, 7.39, 34.4], [-3.13, 5.84, 34.4], [-4.48, 3.58, 34.12], [-0.56, 2.79, 33.71], [-2.57, 13.7, 33.2], [3.96, 6.44, 33.22], [-8.15, 9.7, 32.87], [-4.58, 12.03, 32.94], [-10.69, 9.12, 32.85], [-2.09, 9.03, 32.66], [2.97, 10.36, 32.69], [-1.54, 6.46, 32.32], [-0.41, 12.62, 32.28], [2.3, 7.97, 32.0], [-4.36, 9.78, 31.43], [-6.48, 13.19, 31.44], [-8.18, 11.26, 30.58], [1.2, 4.3, 30.18], [-0.44, 10.28, 31.05], [-5.3, 5.88, 30.05], [-11.03, 8.38, 30.4], [-2.67, 5.57, 30.11], [-2.94, 2.96, 30.23], [-2.66, 11.02, 29.77], [-0.49, 2.25, 29.75], [-3.66, 13.5, 29.36]], "relaxed_positions_A": [[-1.53, 10.0, 6.71], [-6.25, 12.24, 7.45], [-6.26, 8.0, 7.52], [-7.6, 6.08, 6.87], [-10.21, 7.96, 9.05], [-2.9, 10.12, 8.98], [-2.91, 14.29, 9.06], [-4.36, 12.29, 9.22], [-7.31, 5.92, 11.1], [-5.86, 16.42, 11.22], [-5.86, 12.22, 11.22], [-1.51, 10.24, 11.24], [-4.38, 12.17, 13.19], [-2.92, 14.34, 13.27], [-2.92, 10.18, 13.27], [-10.22, 8.18, 13.36], [-1.46, 10.13, 15.27], [0.0, 12.29, 15.35], [-5.84, 16.45, 15.35], [-7.3, 6.13, 15.44], [-10.22, 8.08, 17.35], [-2.92, 10.24, 17.43], [-2.92, 14.4, 17.43], [-4.38, 12.41, 17.52], [-7.3, 6.03, 19.43], [-5.84, 16.52, 19.52], [0.0, 12.35, 19.52], [-1.46, 10.36, 19.6], [-4.38, 12.3, 21.51], [-2.92, 14.47, 21.6], [-2.92, 10.31, 21.6], [-10.22, 8.31, 21.68], [-1.47, 10.19, 23.58], [-5.97, 12.37, 23.56], [-0.02, 0.04, 23.63], [-7.21, 6.21, 23.68], [-10.14, 8.18, 25.57], [-2.95, 10.28, 25.73], [-3.07, 14.42, 25.41], [-4.46, 12.43, 25.64], [-7.75, 6.07, 27.53], [-6.0, 8.12, 28.13], [-5.84, 12.72, 27.64], [-1.29, 10.29, 27.73], [-7.37, 10.0, 6.71], [-0.41, 3.92, 7.45], [5.42, 8.0, 7.52], [4.08, 6.08, 6.87], [1.47, 7.96, 9.05], [-8.74, 10.12, 8.98], [2.93, 5.97, 9.06], [1.48, 3.97, 9.22], [-7.31, 14.24, 11.1], [-0.02, 8.09, 11.22], [-0.02, 3.9, 11.22], [-7.34, 10.24, 11.24], [1.46, 3.85, 13.19], [2.92, 6.02, 13.27], [-8.76, 10.18, 13.27], [1.46, 8.18, 13.36], [-7.3, 10.13, 15.27], [-5.84, 12.29, 15.35], [0.0, 8.13, 15.35], [-7.3, 14.46, 15.44], [1.46, 8.08, 17.35], [-8.76, 10.24, 17.43], [2.92, 6.08, 17.43], [1.46, 4.09, 17.52], [-7.3, 14.35, 19.43], [0.0, 8.19, 19.52], [-5.84, 12.35, 19.52], [-7.3, 10.36, 19.6], [1.46, 3.98, 21.51], [2.92, 6.15, 21.6], [-8.76, 10.31, 21.6], [1.46, 8.31, 21.68], [-7.38, 10.2, 23.69], [-0.02, 4.06, 23.68], [0.05, 8.22, 23.73], [4.45, 6.33, 23.71], [1.32, 8.13, 25.85], [-8.68, 10.38, 26.04], [3.04, 6.35, 25.71], [1.69, 4.32, 25.67], [4.04, 6.06, 27.96], [-6.01, 16.28, 27.49], [0.13, 4.46, 27.5], [-7.09, 10.59, 28.31], [-1.53, 1.68, 6.71], [-0.41, 12.24, 7.45], [-0.42, 8.0, 7.52], [-1.76, 6.08, 6.87], [-4.37, 7.96, 9.05], [2.94, 10.12, 8.98], [-2.91, 5.97, 9.06], [-4.36, 3.97, 9.22], [-1.47, 5.92, 11.1], [-5.86, 8.09, 11.22], [-0.02, 12.22, 11.22], [-1.51, 1.92, 11.24], [-4.38, 3.85, 13.19], [-2.92, 6.02, 13.27], [2.92, 10.18, 13.27], [-4.38, 8.18, 13.36], [-1.46, 1.8, 15.27], [0.0, 3.97, 15.35], [-5.84, 8.13, 15.35], [-1.46, 6.13, 15.44], [-4.38, 8.08, 17.35], [2.92, 10.24, 17.43], [-2.92, 6.08, 17.43], [-4.38, 4.09, 17.52], [-1.46, 6.03, 19.43], [-5.84, 8.19, 19.52], [0.0, 4.03, 19.52], [-1.46, 2.04, 19.6], [-4.38, 3.98, 21.51], [-2.92, 6.15, 21.6], [2.92, 10.31, 21.6], [-4.38, 8.31, 21.68], [-1.56, 1.95, 23.64], [0.02, 12.32, 23.7], [-5.83, 8.27, 23.71], [-1.48, 6.25, 23.82], [-4.51, 8.15, 25.83], [2.79, 10.28, 25.87], [-2.94, 6.22, 25.86], [-4.39, 4.22, 25.91], [-1.5, 6.26, 27.91], [0.62, 8.14, 28.63], [-6.13, 4.23, 27.63], [-0.8, 2.18, 27.21], [-7.47, 9.62, 58.04], [1.51, 4.87, 56.97], [-2.29, 12.96, 57.16], [0.32, 7.19, 57.24], [-2.14, 6.95, 56.38], [-7.65, 13.52, 56.85], [-3.61, 8.93, 56.83], [0.12, 11.17, 56.46], [0.24, 2.78, 56.57], [-9.25, 9.69, 56.3], [-4.64, 15.72, 55.73], [-6.53, 6.74, 55.6], [3.18, 9.23, 55.12], [-1.98, 10.25, 55.24], [-2.58, 5.0, 54.76], [1.18, 7.7, 54.69], [-5.28, 4.66, 54.6], [-8.05, 12.85, 54.39], [-8.65, 6.15, 54.25], [-7.7, 10.28, 54.11], [5.2, 8.11, 53.96], [-3.73, 12.02, 54.42], [1.23, 5.34, 53.45], [-0.81, 8.79, 53.31], [-2.48, 6.78, 52.75], [-4.62, 8.32, 52.7], [-6.58, 14.15, 52.61], [0.18, 1.75, 52.32], [-5.62, 4.02, 52.1], [-8.91, 9.63, 51.86], [-8.66, 6.96, 51.71], [2.73, 6.3, 51.47], [-6.08, 6.45, 51.46], [-1.61, 5.28, 50.85], [2.26, 8.74, 50.84], [-4.15, 9.15, 50.22], [-1.13, 0.82, 50.22], [-5.49, 11.42, 49.99], [-8.07, 10.77, 49.83], [-1.69, 9.51, 49.6], [2.32, 4.75, 49.36], [-5.71, 15.4, 49.08], [-5.39, 7.14, 48.97], [-3.26, 5.57, 48.89], [-4.58, 3.3, 48.4], [-0.7, 2.57, 48.25], [-2.62, 13.44, 47.84], [3.84, 6.23, 47.75], [-8.32, 9.35, 47.58], [-4.64, 11.88, 47.5], [-10.91, 8.89, 47.24], [-2.16, 8.85, 47.16], [2.96, 10.23, 46.89], [-1.73, 6.26, 46.81], [-0.61, 12.36, 46.64], [2.18, 7.8, 46.55], [-4.53, 9.58, 46.17], [-6.51, 13.03, 46.0], [-8.2, 11.03, 45.5], [1.3, 4.21, 45.41], [-0.68, 10.07, 45.31], [-5.6, 5.99, 45.03], [-11.4, 8.27, 44.8], [-3.01, 5.55, 44.56], [-2.76, 2.89, 44.41], [-3.05, 10.55, 44.18], [-0.18, 2.38, 44.16], [-7.39, 9.53, 43.56], [-3.52, 12.98, 43.54], [1.75, 5.08, 42.93], [-6.91, 5.07, 42.92], [0.41, 7.34, 42.7], [-2.18, 6.7, 42.54], [-7.47, 13.76, 42.3], [-3.46, 9.0, 42.07], [0.19, 11.32, 41.79], [0.51, 3.07, 41.68], [-9.04, 9.81, 41.59], [-10.36, 7.55, 41.1], [-6.48, 6.82, 40.95], [3.28, 9.36, 40.55], [-1.94, 10.47, 40.46], [-2.42, 5.27, 40.28], [1.26, 7.8, 40.2], [-5.01, 4.82, 39.94], [-7.94, 13.09, 39.87], [-8.65, 6.16, 39.6], [-7.51, 10.5, 39.52], [5.29, 8.29, 39.35], [-3.6, 12.04, 39.26], [1.37, 5.51, 38.88], [-0.61, 8.95, 38.71], [-2.3, 6.96, 38.21], [-4.48, 8.46, 38.12], [-6.46, 14.32, 38.02], [0.3, 1.92, 37.74], [-5.5, 4.19, 37.51], [-8.79, 9.8, 37.27], [-8.53, 7.14, 37.12], [2.85, 6.48, 36.88], [-5.95, 6.63, 36.87], [-1.49, 5.46, 36.27], [2.38, 8.91, 36.25], [-4.03, 9.33, 35.64], [-1.01, 0.99, 35.63], [-5.37, 11.59, 35.4], [-7.95, 10.94, 35.24], [-1.57, 9.68, 35.01], [2.44, 4.92, 34.78], [-5.54, 15.55, 34.54], [-5.28, 7.35, 34.36], [-3.12, 5.81, 34.31], [-4.48, 3.56, 34.11], [-0.55, 2.72, 33.65], [-2.59, 13.68, 33.2], [3.99, 6.38, 33.22], [-8.18, 9.73, 32.78], [-4.57, 12.0, 32.87], [-10.71, 9.06, 32.76], [-2.09, 8.98, 32.6], [2.95, 10.36, 32.65], [-1.57, 6.4, 32.21], [-0.41, 12.66, 32.27], [2.39, 7.94, 31.99], [-4.34, 9.77, 31.35], [-6.47, 13.2, 31.4], [-8.23, 11.32, 30.48], [1.21, 4.4, 30.1], [-0.46, 10.33, 31.1], [-5.32, 5.79, 30.03], [-10.68, 8.56, 30.19], [-2.69, 5.5, 29.93], [-2.89, 2.87, 30.16], [-2.61, 10.98, 29.62], [-0.43, 2.32, 29.62], [-3.62, 13.47, 29.31]], "largest_force_eV_per_A": 0.038}, "notes_on_the_results": {"warnings": ["The slab of Ga₇Te₁₀ carries a field, by which its levels are put 0.56 eV lower at the interface than in its middle. The values are less sure for that.", "Alone, the slab of Ga₇Te₁₀ has states deep in its gap, as a face that isn't fully reconstructed does. Its bare levels, the dipole and the work may therefore be far from a real surface's, and so may the line-up where the crystals hardly bond."]}, "run_times": ["structure search with the learned potential PET-MAD and D3 (268 atoms): 724 s on 16 vCPUs (AMD EPYC).", "r²SCAN+rVV10 potentials and edges of a bulk crystal in our DFT code, 2 runs (4 to 34 atoms): 6 to 32 s each on 16 vCPUs (AMD EPYC, Intel Xeon).", "HSE06 band edges of a bulk crystal in our DFT code (4 atoms): 7 s on 16 vCPUs (AMD EPYC).", "HSE06 band edges of a bulk crystal in our DFT code (34 atoms): 57 s on 60 vCPUs (AMD EPYC).", "r²SCAN+rVV10 relaxation of a slab in our DFT code (268 atoms): 1,423 s on 60 vCPUs (Intel Xeon).", "r²SCAN+rVV10 single point of a slab in our DFT code (268 atoms): 316 s on 60 vCPUs (Intel Xeon).", "r²SCAN+rVV10 relaxation of a slab in our DFT code, 2 runs (132 to 136 atoms): 369 to 1,433 s each on 16 vCPUs (Intel Xeon).", "r²SCAN+rVV10 single point of a slab in our DFT code, 2 runs (132 to 136 atoms): 207 to 229 s each on 16 vCPUs (Intel Xeon)."]}